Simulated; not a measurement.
{"formula": "Nb3Sb2S6", "space_group": "P6_3/mcm", "property": "plasma frequency and Fermi velocity", "method": {"name": "r²SCAN", "program": "The DFT code and BoltzTraP2 26.3.1", "known_error": "In our tests on 28 metals, its plasma frequencies missed the measured ones by 13% in the median and were mostly too high, most of all in the magnets Fe and FeSn, at 1.7 and 2.6 times the measured."}, "notes": ["BoltzTraP2 interpolated the bands from 4764 irreducible k-points. The sums over the Fermi surface are at 300 K, without spin–orbit coupling. The plasma frequency is Drude's, unscreened. All electrons are taken to have one mean free path λ, which isn't calculated. Correlations that make electrons heavier are left out."], "structure": {"cell": {"a": 5.748, "c": 17.086}, "sites": [["Nb", "6g", 0.3263, 0, 0.25], ["Sb", "4d", "1/3", "2/3", 0], ["S", "4e", 0, 0, 0.1566], ["S", "8h", "1/3", "2/3", 0.1598]], "relaxed_in": "r²SCAN", "starting_structure": "a guess, made by putting other elements into another crystal's structure, and relaxing or resizing it with learned potentials"}, "values": {"plasma_frequency_eV": 2.45, "rms_fermi_velocity_1e5_m_per_s": 3.71, "resistivity_times_mean_free_path_1e-16_ohm_m2": 32.3, "lowest_plasma_frequency_eV": 2.17, "highest_plasma_frequency_eV": 2.57, "resistivity_times_mean_free_path_along_best_axis_1e-16_ohm_m2": 26.4, "resistivity_times_mean_free_path_along_worst_axis_1e-16_ohm_m2": 58.8}, "ground_state": {"method": "r²SCAN", "program": "dft", "energy_above_hull_meV_per_atom": 20, "magnetic_order": "none"}, "notes_on_the_results": {"notes": ["The plasma frequency is 2.57 eV in the ab plane and 2.17 along c, with a root mean square of 2.45. On their own k-mesh, these sums have 0.37 states per eV and atom at the Fermi level.", "The resistivity times λ is 26.4 × 10⁻¹⁶ Ω m² in the ab plane and 58.8 along c, with a harmonic mean of 32.3."]}, "run_times": {"this_property": ["r²SCAN single point with band energies, 18 runs (22 atoms, 147 k-points): from 10 s (bands at 20 k-points) to 3.4 min (bands at 953 k-points) on 16 vCPUs, summing to 26 min.", "BoltzTraP2, band interpolation and Boltzmann transport, 6 runs (22 atoms): from 4 s (6 bands, 20 irreducible k-points) to 36 s (8 bands, 1,800 irreducible k-points) on 4 vCPUs, summing to 66 s.", "BoltzTraP2, band interpolation and Boltzmann transport (22 atoms, 8 bands, 4,764 irreducible k-points): 2.0 min on 32 vCPUs (AMD EPYC).", "Together these used 8.0 vCPU-hours."]}}